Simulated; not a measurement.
{"formula": "Sr4Al6PoO12", "space_group": "I-43m", "property": "band gap", "method": {"name": "HSE06, without phonons or spin–orbit coupling, but for the values that name the coupling", "program": "dft", "known_error": "We have no test against measurement on compounds of Po or At, and in our tests on 56 of Tl, Pb or Bi, HSE06 without spin–orbit coupling missed the measured gap by 0.5 eV on average, and was usually too wide."}, "notes": ["The change that spin–orbit coupling makes to the gap is from HSE06 made self-consistent with it.", "In our tests on 16 gaps under 4 eV, HSE06 with the coupling was 0.2 eV narrower than measured on average, and it can be 1 eV narrower in an ionic crystal.", "The remaining notes are on the crystal's structure and ground state.", "Nearly all the compounds of Po from which the hull is built are copies of like elements' compounds, so a missing competing phase is likelier than usual."], "values": {"band_gap_eV": 3.25, "gap_type": "direct", "valence_top_at": "Γ", "conduction_bottom_at": "Γ", "least_direct_gap_eV": 3.25, "band_gap_with_spin_orbit_eV": 2.68, "least_direct_gap_with_spin_orbit_eV": 2.68}, "structure": {"cell": {"a": 9.418}, "sites": [["Sr", "8c", 0.2143, 0.2143, 0.2143], ["Al", "12d", 0.25, 0.5, 0], ["Po", "2a", 0, 0, 0], ["O", "24g", 0.1575, 0.1575, 0.4708]], "relaxed_in": "r²SCAN", "starting_structure": "a guess, made by putting other elements into another crystal's structure, with its cell estimated from like compounds, by learned potentials and a fit to DFT's volumes"}, "ground_state": {"method": "r²SCAN", "program": "dft", "energy_above_hull_meV_per_atom": 0, "band_gap_eV": 2.84, "band_gap_with_spin_orbit_eV": 2.32, "magnetic_order": "none"}, "notes_on_the_results": {"notes": ["The valence bands are as high at N, to within 0.01 eV."]}, "run_times": {"this_property": ["HSE06 single point with band energies (23 atoms, 3×3×3 k-mesh, bands at 3 k-points): 56 s on 16 vCPUs (Intel Xeon).", "HSE06 single point (23 atoms, 2×2×2 k-mesh): 19 s on 16 vCPUs (Intel Xeon).", "HSE06+SOC single point (23 atoms, 2×2×2 k-mesh): 2.7 min on 16 vCPUs (Intel Xeon).", "Together these used 63 vCPU-minutes."]}}